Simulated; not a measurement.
{"formula": "LaAg(SeO4)2", "space_group": "P-1", "property": "effective masses", "method": {"name": "r²SCAN without spin–orbit coupling or phonons, as the bare bands' conductivity masses, averaged over each edge's carriers at 300 K", "program": "The DFT code and BoltzTraP2 26.3.1"}, "notes": ["A carrier's mass is the harmonic mean over directions.", "The distance to the next band is the least at one k-point, among the states within 0.1 eV of the edge.", "Values are capped at 50 mₑ. A heavier mass is only rough, and the interpolation's noise can make it far too light.", "Coordinates of k are in the reciprocal axes of the conventional cell.", "The remaining notes are on the crystal's structure and ground state.", "r²SCAN puts Cu's and Ag's filled d levels too high, so such a compound's gap is typically 0.8 to 1.5 eV too narrow, and can close."], "caution": "Some of these results are doubtful; see the notes after them.", "values": {"electron_mass_mₑ": 0.52, "electron_masses_by_direction_mₑ": {"at 27° from the normal to the bc plane": 0.49, "at 30° from b": 0.52, "at 18° from the normal to the ab plane": 0.55}, "electron_density_of_states_mass_mₑ": 0.51, "effective_density_of_conduction_states_at_300_K_per_cm3": 9.1e+18, "conduction_bottom_at": "Γ", "distance_to_the_next_conduction_band_eV": 1.05, "hole_mass_mₑ": 5.2, "hole_masses_by_direction_mₑ": {"at 3° from b": 2.0, "at 4° from a": 14, "normal to the ab plane": "over 50"}, "hole_density_of_states_mass_mₑ": 9.1, "effective_density_of_valence_states_at_300_K_per_cm3": 6.9e+20, "valence_top_at": "zone-boundary point k = (0.5, −0.5, 0)", "distance_to_the_next_valence_band_eV": 0.0}, "structure": {"cell": {"a": 6.705, "b": 7.208, "c": 7.426, "alpha": 81.69, "beta": 82.12, "gamma": 89.16}, "sites": [["Ag", "2i", 0.0679, 0.1867, 0.2106], ["La", "2i", 0.3552, 0.6953, 0.304], ["Se", "2i", 0.1344, 0.3143, 0.715], ["Se", "2i", 0.4303, 0.7863, 0.7906], ["O", "2i", 0.0012, 0.8509, 0.345], ["O", "2i", 0.0325, 0.5183, 0.2562], ["O", "2i", 0.255, 0.241, 0.8897], ["O", "2i", 0.2833, 0.8052, 0.9831], ["O", "2i", 0.2867, 0.7879, 0.6271], ["O", "2i", 0.3209, 0.3883, 0.5492], ["O", "2i", 0.4061, 0.0394, 0.264], ["O", "2i", 0.4412, 0.4077, 0.1812]], "relaxed_in": "r²SCAN", "starting_structure": "a guess, made by putting other elements into another crystal's structure, and relaxing or resizing it with learned potentials"}, "ground_state": {"method": "r²SCAN", "program": "dft", "energy_above_hull_meV_per_atom": 0, "magnetic_order": "none"}, "notes_on_the_results": {"notes": ["Holes, whose edge lies at the zone-boundary point k = (0.5, −0.5, 0): 2.00 mₑ at 3° from b, 13.9 at 4° from a and 140 normal to the ab plane, with a harmonic mean of 5.19. Their density-of-states mass, with all bands and valleys, is 9.11 mₑ. At the edge's own wavevector, the next band lies 0.02 eV lower. Among the states within 0.1 eV of the edge, that vertical distance falls to zero."], "on_the_method": {"known_error": "We have no test on bands as narrow as its holes', whose masses depend strongly on the functional, and whose real carriers often hop as small polarons, while in our tests the electrons' masses of 12 semiconductors were 8% off HSE06's."}}, "run_times": {"this_property": ["r²SCAN single point with band energies, 5 runs (24 atoms, 36 k-points): from 21 s (bands at 85 k-points) to 78 s (bands at 320 k-points) on 16 vCPUs, summing to 4.7 min.", "BoltzTraP2, band interpolation and Boltzmann transport (24 atoms, 5 bands, 615 irreducible k-points): 9 s on 4 vCPUs (AMD EPYC).", "Together these used 75 vCPU-minutes."]}}